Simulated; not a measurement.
{"property": "nucleation of a metal on a surface: a small cluster, flat against heaped", "metal": "Ta", "atoms": 4, "substrate": "bare TiC(100)", "series": ["Ta clusters on bare TiC(100), by the number of atoms", "Clusters of 4 atoms on bare TiC(100), by the metal", "Clusters of 4 Ta atoms, by the substrate"], "slab": "The slab was cut from the bulk crystal, with 4 atomic layers. The lowest 2 are held at the bulk's places. Its cell has 104 atoms. ", "method": "Plane-wave PAW DFT, with a dipole correction, a 3×3 k-mesh and 0.15 eV of Gaussian smearing, from which the energies are extrapolated to none. r²SCAN+rVV10 (cutoff 450 eV) chose the structures. RPBE (420 eV) and PBEsol (420 eV) relaxed those again wherever they give a value, with no wider search. All are on r²SCAN+rVV10's lattice. In the DFT code each final energy had a search for lower electronic states with collinear spins, which doesn't try every magnetic order. There is no spin–orbit, zero-point or thermal term, and no vibrations were calculated. The free atom is in each method's lowest state, which needn't be the real atom's.", "search": "The learned potentials PET-MAD-S v1.6.0 and PET-OMat-S v1.0.0 (with D3) and a third one relaxed 450 random, grown and altered starts, and any that split or came within 4.3 Å of its periodic image was dropped. r²SCAN+rVV10 at 450 eV on a 2×2 k-mesh shifted off Γ began to relax 18 of their low structures, and went on with 4, of which 2 had the full settings. A potential also chose some of the relaxations' steps, but every structure here ends on DFT's own forces (at most 0.06 eV/Å, or 0.08 in the other relaxed methods).", "definitions": "A cluster is heaped if an atom sits on top of others, or stands over 1.2 Å above one and clearly further from the slab, so an upright one counts. Any other is called flat, and can be tilted, puckered or even three-dimensional. Either may be a saddle. One under which a bond of the slab has parted counts apart, as reacted. Reactions, alloying and defects weren't searched for. But for their difference, the energies are of the lower of flat and heaped, and a positive binding is a gain.", "known_errors": "This method missed our own marks against measurements. In r²SCAN+rVV10, dimers' binding on metals had a median error of 47% (0.09 eV; always guessing the measured median gives 34%), too strong in 6 of 14, with the right sign in 10 of 11 changes over 0.1 eV. Lone atoms' binding, nearly all on metals, had a median error of 26% (0.53 eV; always guessing the measured median gives 15%), too strong in 21 of 26, with the right sign in 48 of 62 changes over 0.1 eV. Whether the flat cluster of six is the lower gave the observed wetting in 50 of 59 pairs, and wrongly said 'wets' in 9 and 'does not wet' in 0, while guessing that metals alone are wetted gets 50. No nitride, silica or passivated face was among these. A search of twice the effort from another seed, on 25 random pairs of this sort, ended over 0.1 eV lower for 8 of 129 structures and as much higher for 1 (by at most 1.2 eV, or 11% of that one's binding against free atoms). It found 6 forms that the first hadn't, and missed 3. With a denser mesh (and a metal one layer thicker) or a wider sheet, the binding per atom of 12 clusters of four against free atoms moved by at most 0.09 eV (2%). Heaped less flat moved by at most 0.11 eV (10% of its mean size), but for one case whose new search missed the lowest heap, by 2.0 eV.", "doubts": ["Some of these results are doubtful; see the notes after them."], "energies_eV": {"binding per atom, against lone adatoms": {"r²SCAN+rVV10": 1.0, "RPBE": 0.96, "PBEsol": 1.07}, "binding of the last atom, against a lone adatom": {"r²SCAN+rVV10": 2.05, "PBEsol": 1.96}, "energy per atom over the bulk metal": {"r²SCAN+rVV10": 1.61, "RPBE": 1.5, "PBEsol": 1.51}, "binding per atom, against free atoms": {"r²SCAN+rVV10": 6.7, "RPBE": 5.98, "PBEsol": 7.42}, "binding against two clusters, of 2 and 2 atoms": {"r²SCAN+rVV10": 2.86, "RPBE": 2.59, "PBEsol": 2.88}}, "agreement_on_the_sign": {"binding per atom, against lone adatoms": "all 3 methods agree"}, "forms_not_found": {"heaped": "Of the heaped structures that r²SCAN+rVV10 followed, 5 reacted with the surface."}, "reacted_over_the_lowest_intact_in_r²SCAN+rVV10_eV": 2.35, "structures_in_r²SCAN+rVV10": {"surface_cell_ang": [[11.02, 0.0], [0.0, 11.02]], "flat": {"shape": "planar", "raised_atoms": 0, "distances_between_neighbours_ang": [2.58, 2.58, 2.6, 2.6, 3.03], "each_atom's_nearest_in_the_slab_ang": ["C 2.08", "C 1.99", "C 2.08", "C 1.99"], "heights_over_the_clean_slab's_highest_atom_but_H_ang": [2.12, 1.99, 2.12, 1.99], "largest_move_of_a_slab_atom_but_H_ang": 0.14, "bader_charge_e": 1.39, "atoms'_Hirshfeld_moments_muB": [0.0, -0.2, 0.0, 0.2], "moment_of_the_cell_muB": 0.0, "work_function_eV": 3.4, "binding_within_the_cluster_lifted_off_and_frozen_eV": 13.32, "binding_of_that_frozen_cluster_to_the_slab_eV": 13.47, "distance_to_its_periodic_image_ang": 7.0, "atoms_from_its_middle_ang": ["Ta 1.49 0.30 0.07", "Ta -0.43 2.05 -0.07", "Ta -1.49 -0.30 0.07", "Ta 0.43 -2.05 -0.07"], "nearest_slab_atoms_ang": ["C 0.43 -2.16 -2.06", "C -0.43 2.16 -2.06", "C 2.13 0.43 -1.91", "C -2.13 -0.43 -1.91", "Ti 0.00 0.00 -2.25", "Ti 2.61 -1.73 -2.12", "Ti -2.61 1.73 -2.12", "Ti 1.74 2.60 -2.12", "Ti -1.74 -2.60 -2.12", "Ti -0.87 4.29 -2.19", "Ti 0.87 -4.29 -2.19"]}, "reacted": {"shape": "three-dimensional", "distances_between_neighbours_ang": [2.61, 2.61, 2.64, 2.7, 2.71, 2.87], "each_atom's_nearest_in_the_slab_ang": ["C 2.10", "C 2.09, C 2.15", "C 2.10, C 2.14", "C 3.66"], "heights_over_the_clean_slab's_highest_atom_but_H_ang": [2.13, 2.01, 2.01, 4.23], "slab_bonds_parted": {"C–Ti": 1}, "largest_move_of_a_slab_atom_but_H_ang": 1.16, "bader_charge_e": 1.93, "atoms'_Hirshfeld_moments_muB": [0.3, 0.1, 0.1, 1.7], "moment_of_the_cell_muB": 2.2, "work_function_eV": 3.53, "distance_to_its_periodic_image_ang": 8.2, "atoms_from_its_middle_ang": ["Ta 0.29 -1.46 -0.46", "Ta -1.54 0.39 -0.59", "Ta 1.27 0.96 -0.59", "Ta -0.02 0.11 1.63"], "nearest_slab_atoms_ang": ["C -2.19 -0.18 -2.50", "C 2.10 0.69 -2.49", "C 0.39 -1.92 -2.50", "C -0.38 1.93 -1.52", "Ti -0.02 0.11 -2.82", "Ti 1.70 2.87 -2.68", "Ti -2.68 2.00 -2.67", "Ti -1.80 -2.36 -2.66", "Ti 2.57 -1.48 -2.66"]}}, "lone_adatom": {"binding_against_the_free_atom_eV": {"r²SCAN+rVV10": 5.7, "RPBE": 5.02, "PBEsol": 6.36}, "in_r²SCAN+rVV10": {"each_atom's_nearest_in_the_slab_ang": ["C 1.99, C 1.99"], "heights_over_the_clean_slab's_highest_atom_but_H_ang": [1.71], "largest_move_of_a_slab_atom_but_H_ang": 0.36, "bader_charge_e": 0.87, "atoms'_Hirshfeld_moments_muB": [0.0], "moment_of_the_cell_muB": 0.0, "work_function_eV": 3.82}}, "free_atom's_unpaired_electrons": {"r²SCAN+rVV10": 3.0, "RPBE": 3.0, "PBEsol": 3.0}, "bulk_metal_cohesive_energy_eV": {"r²SCAN+rVV10": 8.31, "RPBE": 7.48, "PBEsol": 8.93}, "clean_slab_in_r²SCAN+rVV10": {"work_function_eV": 4.5}, "other_runs": "Those of the lone adatom, the clean slab and the other references are in this pair's record of two atoms, and each smaller cluster's in its own.", "notes_on_the_results": {"doubts": ["With 3 Ta a reacted structure lies lower in r²SCAN+rVV10, so the intact ones that the energies use are only metastable."]}, "run_times": ["relaxations with a learned potential, and not DFT, 5 runs (108 atoms): 1 to 19 s each on one shared H100.", "search for a cluster's structures on the learned potential PET-MAD-S v1.6.0 (108 atoms): 441 s on 8 vCPUs (Intel Xeon).", "search for a cluster's structures on the learned potential PET-OMat-S v1.0.0 (108 atoms): 279 s on 8 vCPUs (Intel Xeon).", "r²SCAN+rVV10 points of a first look at a cluster, in the DFT code, 9 runs (108 atoms): 69 to 205 s each on 8 vCPUs (AMD EPYC, AMD EPYC 9755, Intel Xeon).", "r²SCAN+rVV10 points of a first look at a cluster (first steps chosen on PET-MAD-S v1.6.0, corrected to them), in the DFT code, 6 runs (108 atoms): 125 to 219 s each on 8 vCPUs (AMD EPYC, AMD EPYC 9755, Intel Xeon).", "r²SCAN+rVV10 points of a first look at a cluster (first steps chosen on PET-OMat-S v1.0.0, corrected to them), in the DFT code, 3 runs (108 atoms): 92 to 179 s each on 8 vCPUs (AMD EPYC, AMD EPYC 9755).", "r²SCAN+rVV10 points that relax a cluster, in the DFT code, 3 runs (108 atoms): 328 to 641 s each on 8 vCPUs (AMD EPYC, AMD EPYC 9755).", "r²SCAN+rVV10 points that relax a cluster, with the search for lower states (first steps chosen on PET-OMat-S v1.0.0, corrected to them), in the DFT code (108 atoms): 3,016 s on 32 vCPUs (Intel Xeon).", "r²SCAN+rVV10 points that relax a cluster, with the search for lower states, in the DFT code, 2 runs (108 atoms): 974 to 2,493 s each on 32 vCPUs (AMD EPYC, Intel Xeon).", "RPBE points that relax a cluster, with the search for lower states (first steps chosen on PET-OMat-S v1.0.0, corrected to them), in the DFT code (108 atoms): 396 s on 32 vCPUs (AMD EPYC).", "PBEsol points that relax a cluster, with the search for lower states (first steps chosen on PET-OMat-S v1.0.0, corrected to them), in the DFT code (108 atoms): 472 s on 32 vCPUs (Intel Xeon).", "r²SCAN+rVV10 single points of a cluster lifted off its slab, with the search for lower states, in the DFT code (4 atoms): 718 s on 8 vCPUs (Intel Xeon)."]}